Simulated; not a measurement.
{"formula": "Ca2CmSbO6", "space_group": "Pc", "property": "orbital make-up of the electronic states", "method": {"name": "r²SCAN, with Löwdin's projections of the states", "program": "our DFT code", "known_error": "In our tests on 61 crystals, our DFT code and VASP agreed within 0.05 eV on a centre and 1 point on a share nine times in ten, but another choice of orbitals often changes a share by 10 to 60% of itself, and typically moves a centre by 0.1 eV, or by 0.3 for an early metal's d and 0.7 for a metal's p."}, "notes": ["Our DFT code projects the states on free atoms' orbitals, made orthogonal by Löwdin's method, and our own script averages over energy, so counts and shares are approximate.", "A shell's centre is the mean energy of the middle 80% of its filled states, over all its element's atoms, and its marks are the means around their 10% and 90% points. Its count includes its share of the bonds, so a formally empty shell has one too.", "What a shell has below the lowest energy that is counted, as in the 2s bands of N, O and F, is left out, so its count can be short.", "Energies are from the valence-band top, and states are counted down to −12 eV, or −17 for Sb 5s. A shell may have gaps between its marks, so its centre is a mean and needn't be a level. Weight in a distant band can pull a mark far out, and the centre too.", "In reality the 5f states of Cm are much changed by spin–orbit coupling and by correlation, which are left out, so their figures are only a rough guide.", "The shares of the highest filled and the lowest empty state are means over any states that are degenerate with them. Those within 0.3 eV can differ, since a flatter band nearby can outweigh that state.", "The rest of the states lies in shells that aren't named, such as most elements' outer s, or in no orbital, as between the atoms. At the lowest empty state it is so large that the named shells are a poor description. Most metals' empty p shells aren't projected on, so their neighbours' counts and shares take in part of that weight.", "The empty d shell of Ca is projected on for the shares, and not for the counts.", "The d shells of Ca and Cm are wide enough to take in part of the neighbours' states, so their weight in the filled states can be too high.", "These states are calculated without spin–orbit coupling, which would split Sb 5p.", "The remaining notes are on the crystal's structure and ground state.", "Nearly all the compounds of Cm from which the hull is built are copies of like elements' compounds, so a missing competing phase is likelier than usual.", "The gap in r²SCAN is typically 20 to 30% too narrow, by our tests.", "With spin–orbit coupling a gap in r²SCAN is usually too narrow, so it needn't be nearer the real one than the gap without.", "r²SCAN can choose the wrong magnetic order, or give one to a crystal that really has none."], "caution": "The crystal's structure or ground state is in some doubt; see the notes after the results.", "structure": {"cell": {"a": 5.604, "b": 5.873, "c": 9.849, "beta": 124.44}, "sites": [["Ca", "2a", 0, 0.1963, 0], ["Ca", "2a", 0.2313, 0.2462, 0.7479], ["Cm", "2a", 0.4589, 0.309, 0.4937], ["Sb", "2a", 0.7312, 0.2475, 0.247], ["O", "2a", 0.0779, 0.0717, 0.3045], ["O", "2a", 0.3923, 0.4305, 0.1942], ["O", "2a", 0.4946, 0.0374, 0.6771], ["O", "2a", 0.6198, 0.3042, 0.0186], ["O", "2a", 0.8355, 0.1931, 0.4757], ["O", "2a", 0.9812, 0.4734, 0.8197]], "relaxed_in": "r²SCAN", "starting_structure": "a guess, made by putting other elements into another crystal's structure, with its cell estimated from like compounds, by learned potentials and a fit to DFT's volumes"}, "values": {"filled_shells": {"Cm 6d": {"electrons_per_atom": 1.2, "centre_eV": -2.76, "lower_mark_eV": -4.7, "upper_mark_eV": -1.2}, "Cm 5f": {"electrons_per_atom": 7.1, "centre_eV": -0.78, "lower_mark_eV": -2.0, "upper_mark_eV": -0.2}, "Sb 5s": {"electrons_per_atom": 0.7, "centre_eV": -7.64, "lower_mark_eV": -8.1, "upper_mark_eV": -7.5}, "Sb 5p": {"electrons_per_atom": 1.0, "centre_eV": -4.51, "lower_mark_eV": -4.8, "upper_mark_eV": -3.9}, "O 2p": {"electrons_per_atom": 5.1, "centre_eV": -2.24, "lower_mark_eV": -4.6, "upper_mark_eV": -0.9}}, "shares_within_0.3_eV_of_the_valence_band_top_percent": {"Cm 5f": 59, "O 2p": 37, "Cm 6d": 1, "Ca 3d": 1, "the rest": 1}, "shares_within_0.3_eV_of_the_conduction_band_bottom_percent": {"Cm 5f": 34, "O 2p": 13, "Sb 5s": 12, "Ca 3d": 1, "Cm 6d": 1, "the rest": 39}, "shares_of_the_highest_filled_state_percent": {"Cm 5f": 52, "O 2p": 46, "Cm 6d": 1, "the rest": 1}, "shares_of_the_lowest_empty_state_percent": {"Cm 5f": 22, "Sb 5s": 13, "O 2p": 12, "the rest": 52}, "other_spins_edge_below_the_valence_band_top_eV": 0.63, "other_spins_edge_above_the_conduction_band_bottom_eV": 0.07, "top_and_bottom_have_opposite_spins": true}, "ground_state": {"method": "r²SCAN", "program": "our DFT code", "energy_above_hull_meV_per_atom": 0, "magnetic_order": "ferromagnetic", "kind_of_order_is_decided_in_this_method": false}, "notes_on_the_results": {"notes": ["The remaining notes are on the crystal's structure and ground state.", "The magnetic order is undecided, since the lowest states are too close to rank with confidence.", "The gap depends on the order: in r²SCAN and on the same k-points, another state, with opposed spins and no net moment, has a gap that is 0.12 eV wider."]}, "run_times": {"this_property": ["Our DFT code, r²SCAN single point with density of states, 2 runs (20 atoms, 75 k-points, 700-point k-mesh for the density of states, spin-polarised): 4.3 to 5.5 min each on 16 vCPUs (Intel Xeon).", "Of these, the runs added for the analysis of the shells (methods run: r²SCAN) used 69 vCPU-minutes.", "Of these, the runs added for the analysis of the band edges (methods run: r²SCAN) used 89 vCPU-minutes.", "A calculation may also rest on runs that weren't added for it."]}}